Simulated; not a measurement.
{"formula": "BaCu5In", "space_group": "I-4m2", "property": "Bader charges", "method": {"name": "r²SCAN, with Bader's analysis of the density", "program": "our DFT code", "known_error": "In our tests on over 100 crystals, our DFT code's and VASP's mean charges of an element differed by 0.01 e in the median, and by about 0.3 e at most, in perchlorates, where our DFT code's match a calculation with all the electrons."}, "notes": ["Sites are numbered by element in the order of the structure's list, and are given only where an element's atoms differ by 0.05 e or more.", "A Bader charge is not an oxidation state: in a salt it's usually smaller, and in an alloy it also counts how the atoms share the space.", "Our own script averages the atoms' charges, and gives any maximum of the density on a bond between two like atoms of a non-metal or metalloid to those atoms.", "Electrons between the atoms, as in an electride, count as an atom's unless the density has a maximum there."], "values": {"mean_charges_e": {"Ba": 1.11, "Cu": -0.25, "In": 0.16}, "charges_of_unlike_sites_e": {"Cu1": -0.17, "Cu2": -0.27}, "mean_basin_volumes_Å3": {"Ba": 22.5, "Cu": 15.8, "In": 19.4}}, "structure": {"cell": {"a": 6.718, "c": 5.349}, "sites": [["Ba", "2a", 0, 0, 0], ["Cu", "2c", 0, 0.5, 0.25], ["Cu", "8g", 0.317, 0.317, 0], ["In", "2d", 0, 0.5, 0.75]], "relaxed_in": "r²SCAN", "starting_structure": "a guess, made by putting other elements into a structure that a learned potential had relaxed, and scaling its cell"}, "ground_state": {"method": "r²SCAN", "program": "our DFT code", "energy_above_hull_meV_per_atom": 204, "magnetic_order": "none"}, "run_times": {"this_property": ["Our DFT code, r²SCAN single point with Bader charges (7 atoms, 9×9×9 k-mesh): 26 s on 4 vCPUs (AMD EPYC)."]}}